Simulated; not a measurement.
{"formula": "Mg2Rh4Pt2B", "space_group": "I4/mmm", "property": "orbital make-up of the electronic states", "method": {"name": "r²SCAN, with Löwdin's projections of the states", "program": "our DFT code", "known_error": "In our tests on 61 crystals, our DFT code and VASP agreed within 0.05 eV on a centre and 1 point on a share nine times in ten, but another choice of orbitals often changes a share by 10 to 60% of itself, and typically moves a centre by 0.1 eV, or by 0.3 for an early metal's d and 0.7 for a metal's p."}, "notes": ["Our DFT code projects the states on free atoms' orbitals, made orthogonal by Löwdin's method, and our own script averages over energy, so counts and shares are approximate.", "A shell's centre is the mean energy of the middle 80% of its filled states, over all its element's atoms, and its marks are the means around their 10% and 90% points. Its count includes its share of the bonds, so a formally empty shell has one too.", "Energies are from the Fermi level, and states are counted down to −12 eV, or −17 for B 2p. A shell may have gaps between its marks, so its centre is a mean and needn't be a level. Weight in a distant band can pull a mark far out, and the centre too.", "Densities of states are of both spins, and are converged to about 5%, except beside narrow peaks and in dips. Those at the Fermi level are averaged over about 0.1 eV, so beside a steep edge they take in its tail.", "The rest of the states lies in shells that aren't named, such as most elements' outer s, or in no orbital, as between the atoms. Most metals' empty p shells aren't projected on, so their neighbours' counts and shares take in part of that weight.", "These states are calculated without spin–orbit coupling, which would split Pt 5d."], "structure": {"cell": {"a": 5.621, "c": 7.959}, "sites": [["Mg", "4d", 0, 0.5, 0.25], ["Rh", "8h", 0.2582, 0.2582, 0], ["Pt", "4e", 0, 0, 0.2602], ["B", "2a", 0, 0, 0]], "relaxed_in": "r²SCAN", "starting_structure": "a guess, made by putting other elements into another crystal's structure, and relaxing or resizing it with learned potentials"}, "values": {"filled_shells": {"Rh 4d": {"electrons_per_atom": 8.4, "centre_eV": -2.48, "lower_mark_eV": -5.1, "upper_mark_eV": -0.7}, "Pt 5d": {"electrons_per_atom": 9.0, "centre_eV": -3.73, "lower_mark_eV": -5.7, "upper_mark_eV": -1.3}, "B 2p": {"electrons_per_atom": 2.5, "centre_eV": -5.15, "lower_mark_eV": -7.0, "upper_mark_eV": -1.4}}, "states_at_the_fermi_level_per_eV_per_atom": 0.72, "mean_states_per_eV_per_atom_in_ranges_from_the_fermi_level": {"−1.5 to 0 eV": 1.09, "−0.3 to 0 eV": 0.71, "0 to 0.3 eV": 0.84, "0 to 1.5 eV": 0.39}, "shares_at_the_fermi_level_percent": {"Rh 4d": 59, "Pt 5d": 17, "B 2p": 4, "the rest": 20}, "states_at_the_fermi_level_per_eV_per_atom_of_its_element": {"Rh 4d": 0.95, "Pt 5d": 0.55, "B 2p": 0.28}}, "ground_state": {"method": "r²SCAN", "program": "our DFT code", "energy_above_hull_meV_per_atom": 8, "magnetic_order": "none"}, "notes_on_the_results": {"notes": ["Within 1.5 eV of the Fermi level the density of states, per eV and atom and averaged over about 0.1 eV, is highest (1.83) at −1.05 eV. Within 1.5 eV of the Fermi level it is lowest (0.072) at +1.35 eV."]}, "run_times": {"this_property": ["Our DFT code, r²SCAN single point with density of states (9 atoms, 9×9×9 k-mesh, 17×17×17 k-mesh for the density of states): 23 s on 16 vCPUs (AMD EPYC)."]}}